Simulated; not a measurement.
{"reaction": "Ir(hfac)(CO) + Si2H6 → Ir(SiH3)2(hfac)(CO)", "what": "Oxidative addition in the gas: the metal inserts into the Si–SiH3 bond of Si2H6.", "abbreviations": {"hfac": "hexafluoroacetylacetonate, C5HO2F6"}, "about": "One reaction of two uncharged molecules in the gas. The first is a precursor for atomic layer or chemical vapour deposition, a fragment of one or the product of its earlier exchanges, and the other a co-reactant, etchant, by-product or radical that it may meet. Such reactions run where doses overlap, and are only analogues of those on a surface. The reaction was listed by rule, so the same pair may react faster in another way, and its molecules may never have been made. Each is taken as a monomer, though some, such as BH3 and many of Al's, dimerise. Formulas show which atoms are joined, and no multiple bonds.", "method": {"program": "PySCF 2.15.1, in Gaussian basis sets with density fitting. Elements beyond Kr have scalar-relativistic core potentials, and lighter ones no relativity.", "search": "The learned potential OrbMol-v2 searched each molecule's shapes, conformers and spins. It sought the path from random guesses with the bonds half made, and by drawing the free molecules together, and followed each saddle down on both sides. Isomers of one complex are taken to interconvert freely.", "structures": "The lowest few forms of each molecule and the lowest path's saddles were relaxed in ωB97X-D3(BJ), in def2-TZVP with def2-SVP on C and H. So were that path's intermediates, and the reactants' complex and the deepest one where the potential binds them by over 34 kJ/mol, in one whole spin. That functional also gave the harmonic vibrations (by finite differences), the dipoles, the Mayer bond orders and the Hirshfeld charges, whose free atoms are spherical, spin-restricted Hartree–Fock ones.", "energies": "Single points on those structures in def2-TZVPD, with no counterpoise correction. ωB97M-V is the main method, and each molecule has the spin that is lowest in it. Open shells are unrestricted, and so is a singlet saddle, pair's complex or molecule with a partly filled d shell, where ωB97X-D3(BJ) finds that lower. Those states were tested for stability only in that functional, from which the others start. The d⁰ molecules of Cr, Ru and Os were tested too, unless a doubt says otherwise, but are taken as open shells only where all four functionals prefer that by 8 kJ/mol or more, since exact exchange favours it. Other singlet molecules are restricted and untested. r²SCAN has no exact exchange, and usually puts barriers too low. Spin–orbit coupling is left out, but for the levels of free O, OH and halogen atoms, which are from separate first-order PBE0 runs in our DFT code.", "thermal_terms": "Ideal gases at 1 bar, of rigid rotors with unscaled harmonic vibrations, each in one conformer. The entropy of modes under about 100 cm⁻¹ is damped by Grimme's formula. All the methods share these terms."}, "known_errors": ["Against measurements on small molecules, ωB97M-V missed three of our five marks. Its reaction enthalpies are off by 7 kJ/mol on average (8%) in 27 cases with no transition metal, which passed, and by 20 (24%) in 14 with one, which missed. Its 16 rates of abstraction are off threefold on average, which passed. Its 12 other rates are off twentyfold, and their changes between like cases by 106%, which missed. The worst are its only two of transition metals: Ti(NMe2)4 with NH3 is ten million times too slow, for no known reason, and Fe(CO)4 with H2, which changes spin, 20,000 times too fast. Its 20 activation energies are off by 7 kJ/mol (42%), which missed. In that order CCSD(T), which lacks that Ti case, is off by 6%, 16%, elevenfold, eightfold and 21%. Four more cases have no calculated rate. Nearly all the rates are of silanes and germanes, and none is of Mo, W, Ru, Rh or Ir, nor of an exchange between centres, a silylation, an addition to an oxo or a transfer of O.", "In 47 random cases with a rate, most of them small, a separate search from other random starts gave one over ten times higher in 1 (2%), by 300,000 times, and over ten times lower in 2.", "DFT refines only the potential's lowest saddle for a stage, unless that fails. "], "molecules": {"Ir(hfac)(CO)": {"spin": "singlet", "charges_e": ["Ir +0.16"], "dipole_D": 1.16, "symmetry_number": 1}, "Si2H6": {"spin": "singlet", "reacting_bonds": ["Si–Si 2.33 Å, order 0.95"], "charges_e": ["Si +0.20"], "dipole_D": 0.0, "symmetry_number": 6}, "Ir(SiH3)2(hfac)(CO)": {"spin": "singlet", "reacting_bonds": ["Ir–Si 2.33 Å, order 0.95", "Ir–Si 2.33 Å, order 0.94"], "charges_e": ["Ir +0.11"], "dipole_D": 0.74, "symmetry_number": 1}}, "the_parted_bond_in_the_product": "Si–Si 2.86 Å, order 0.22", "reaction_enthalpy_at_298_K_kJ_mol": {"ωB97M-V": -292.5, "PW6B95-D3(BJ)": -283.8, "PBE0-D3(BJ)": -291.3, "r²SCAN-D4": -295.3, "range": "11.5 kJ/mol, 4% of their mean size", "signs": "agree"}, "of_which_zero_point_kJ_mol": 7.7, "reaction_entropy_at_298_K_J_mol_K": -161.8, "ωB97M-V_reaction_free_energy_at_1_bar_kJ_mol": {"100 °C": -231.4, "200 °C": -214.2, "300 °C": -197.1, "400 °C": -180.0}, "paths": [{"whole_spin": "singlet", "tries": 264, "path": "None was found, which doesn't show that the reaction is slow."}], "run_times": ["search over shapes, conformers and spins, with the learned potential OrbMol-v2, 2 runs (8 to 17 atoms): 16 to 58 s each on 4 vCPUs (AMD EPYC, Intel Xeon).", "ωB97X-D3(BJ) relaxations and vibrations, and single points in four functionals, in PySCF (17 atoms): 5,385 s on 16 vCPUs (Intel Xeon).", "ωB97X-D3(BJ) relaxations and vibrations, and single points in four functionals, in PySCF (8 atoms): 60 s on 4 vCPUs (AMD EPYC).", "search over shapes, conformers and spins, with the learned potential OrbMol-v2 (25 atoms): 124 s on 16 vCPUs (AMD EPYC).", "ωB97X-D3(BJ) relaxations and vibrations, and single points in four functionals, in PySCF (25 atoms): 4,352 s on 32 vCPUs (AMD EPYC).", "search for a reaction's path, with the learned potential OrbMol-v2, 2 runs (25 atoms): 869 to 1,703 s each on 16 vCPUs (AMD EPYC)."]}